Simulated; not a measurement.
{"material": "Fm-3m NbN(100) on Imm2 SrSi₆N₈(100)", "family": "metals on semiconductors and insulators", "design": {"substrate": "SrSi6N8", "film": "NbN", "fit": 1}, "method": "One abrupt interface between two stoichiometric slabs in vacuum, at 0 K, with the film strained to the substrate. Each crystal was relaxed beforehand in r²SCAN+rVV10 in VASP. The learned potential PET-MAD ranked its faces and endings, and with D3 chose the arrangement, and but for a ferromagnet set the film's thinning and inner displacements and each slab's far face, which DFT holds as they are. r²SCAN+rVV10 in our DFT code (PAW, 480 eV, dipole correction) relaxed up to 6 Å on each side of the interface, and the same atoms of each slab alone, for up to three pairs of endings. The values are those of the pair with the highest work of separation less what its two cuts cost in the potential. Band edges are those of the unstrained bulk crystals in HSE06, plus any spin–orbit shift from r²SCAN in VASP, lined up by the atoms' potentials in each slab's middle, and followed to the interface along any field there.", "check_against_measurements": {"summary": "The barriers were compared with published measurements on 249 pairs, whatever face was measured and with a pair's two barriers related by its measured gap, and were 0.45 eV off for electrons and 0.53 for holes (root mean square), with the largest misses on wide gaps. Their differences between two substrates under one metal beat predicting none, though for electrons only narrowly without the gaps of over 5 eV, but those between two metals on one substrate didn't: they were 0.44 eV off against 0.38, though 70% of those measured at 0.2 eV or more had the right sign. The works were compared with those of 62 pairs, mostly from liquid drops on ceramics or glass and then raised by 28% (the median by which the solid metals' calculated surface energies exceed their liquids' measured surface tensions), and were 0.76 J/m² too high on average, most of all on nitrides, SiC and diamond, and their differences were worse than predicting none (1.04 against 0.54 J/m²). The dipole is unchecked. Where two metals' barriers were calculated to differ by 0.65 eV or more, the measured difference was typically a third of that, so a ranking of metals is the calculation's, and may not hold in real contacts. The 25 electron barriers that were calculated at 0.6 eV or less, with 1.5 eV or more for holes, were 0.5 eV too low on average. About a fifth of the library was added after this comparison: most of its magnets, ordered alloys and semimetals, every crystal of over 24 atoms, and those with Pr, Nd or a noble gas. Eleven electron barriers with those metals, seven of them Cr's, were then 0.77 eV off, or 0.43 without Cr on BN, which was 2.2 eV too low. Three more were stopped unfinished.", "properties": {"electron barrier": {"bar": "missed, with an error in a change of substrate of 0.63 eV, against a bar of 0.40 and 1.31 for predicting no change", "least_change_taken_as_resolved": "0.65 eV"}, "hole barrier": {"bar": "missed, with an error in a change of substrate of 0.80 eV, against a bar of 0.40 and 1.71 for predicting no change", "least_change_taken_as_resolved": "0.8 eV"}}, "failed": {"a barrier's change between two metals on one substrate": "an error of 0.44 eV, against a bar of 0.40 and 0.38 for predicting no change", "work of separation": "an error in a change of 1.04 J/m², against a bar of 0.45 and 0.54 for predicting no change"}}, "known_limit": "An outer plane is only partly filled on SrSi₆N₈(100) (which keeps N of a plane of Si₂N₃). Such a face's bare levels may be far from a real surface's, and so may the line-up where the crystals hardly bond. Against measurements of liquid metals on crystals with a gap, this method's works of separation did worse than predicting no change. They are those of ideal, clean faces, and can be many times the measured ones, above all on diamond, SiC and nitrides. Our DFT code often warns that a k-mesh, which is shifted off Γ, lacks the crystal's symmetry. For 107 bulk crystals with that warning, the HSE06 gaps were within 0.1 eV of VASP's. Its effect on the slabs is untested.", "warnings": ["Nothing tests whether the two crystals would react, or whether this interface could be grown. Other faces, endings or oxygen contents can give very different values."], "substrate": {"formula": "SrSi6N8", "space_group": "Imm2", "lattice_lengths_A": [7.863, 9.268, 4.807], "face": "(100)", "cells_in_the_ending": 1, "outer_planes_before_relaxing": "N, Si₂N₂ at 0.8 Å, SrSi₂N₂ at 2.3 Å", "hse06_gap_eV": 4.44, "spin_orbit_coupling_included": true, "bare_ionisation_energy_eV": 7.42, "bare_electron_affinity_eV": 2.98}, "film": {"formula": "NbN", "space_group": "Fm-3m", "lattice_lengths_A": [4.404, 4.404, 4.404], "face": "(100)", "cells_in_the_ending": 1, "outer_planes_before_relaxing": "NbN, NbN at 2.2 Å", "bare_work_function_eV": 3.04}, "fit": "9 cells of NbN(100) on 2 of SrSi₆N₈(100), with [01-1] along [010], in 89.1 Å² and 258 atoms; the film is strained by +2.9% and −0.8% in the plane and −0.1% along its normal", "values": {"electron_barrier_eV": 2.31, "hole_barrier_eV": 2.13, "work_of_separation_J_per_m2": 1.96, "shortest_distance_across_A": 1.79, "interface_dipole_eV": -2.25}, "standard_errors": {}, "definitions": {"electron_barrier_eV": "The substrate's conduction edge less the Fermi level.", "hole_barrier_eV": "The Fermi level less the substrate's valence edge.", "work_of_separation_J_per_m2": "The energy to part the interface into two relaxed slabs, with the film still strained.", "shortest_distance_across_A": "The shortest distance between an atom of the substrate and one of the film.", "interface_dipole_eV": "How far joining raises the film's levels against the substrate's, from where a common vacuum level puts them."}, "search": ["the learned potential PET-MAD, with D3's dispersion, relaxed 32 placings, and has a work of separation of 1.78 J/m² for this one", "SrSi₆N₈ ends, before relaxing and in one cell of its face, in N, Si₂N₂ at 0.8 Å, SrSi₂N₂ at 2.3 Å", "NbN ends, before relaxing and in one cell of its face, in NbN, NbN at 2.2 Å"], "other_endings": [], "bonding": "shortest distance across 1.79 Å (N–Si, the film's atom first); contacts within 1.17 times their covalent radii and 0.7 Å of both atoms' shortest: N–Si 2.2 per nm² at 1.79 Å, Nb–N 6.7 per nm² at 1.96–2.36 Å, Nb–Si 2.2 per nm² at 2.61–2.62 Å", "structure": {"cell_A": [[0.0, 9.268, 0.0], [-9.613, 0.0, 0.0], [0.0, 0.0, 46.08]], "symbols": "N Si Si N N Sr Si Si N N N N Si Si N N Si Si N N Sr Si Si N N N N Si Si N N Si Si N N Sr Si Si N N N N Si Si N N Si Si N N Sr Si Si N N N N Si Si N N Si Si N N Sr Si Si N N N N Si Si N N Si Si N N Sr Si Si N N N N Si Si N N Si Si N N Sr Si Si N N N N Si Si N N Si Si N N Sr Si Si N N N N Si Si N N Si Si N N Sr Si Si N N N N Si Si N N Si Si N N Sr Si Si N N N N Si Si N Nb N Nb N Nb N Nb N Nb N Nb N Nb N Nb N Nb N Nb N Nb N Nb N Nb N Nb N Nb N Nb N Nb N Nb N Nb N Nb N Nb N Nb N Nb N Nb N Nb N Nb N Nb N Nb N Nb N Nb N Nb N Nb N Nb N Nb N Nb N Nb N Nb N Nb N Nb N Nb N Nb N Nb N Nb N Nb N Nb N Nb N Nb N Nb N Nb N Nb N Nb N Nb N Nb N Nb N", "substrate_atoms": 150, "positions_from_the_learned_potential_A": [[-4.46, 4.64, 6.78], [-0.22, 3.32, 7.57], [-0.22, 5.95, 7.58], [-1.66, 2.55, 7.6], [-1.66, 6.73, 7.6], [-0.06, 9.26, 9.24], [-2.43, 5.91, 8.88], [-2.43, 3.36, 8.88], [-4.11, 6.42, 8.97], [-4.11, 2.85, 8.96], [-1.75, 6.45, 10.42], [-1.75, 2.81, 10.42], [-0.04, 6.13, 10.57], [-0.04, 3.14, 10.57], [-2.19, 9.27, 10.6], [-4.5, 4.63, 11.22], [-2.46, 7.76, 11.32], [-2.46, 1.51, 11.32], [-4.17, 7.45, 11.48], [-4.17, 1.81, 11.47], [-2.4, 4.63, 12.91], [-0.09, 1.18, 12.91], [-0.09, 8.09, 12.91], [-1.75, 1.7, 12.91], [-1.75, 7.57, 12.91], [-4.16, 1.83, 14.34], [-4.16, 7.44, 14.34], [-2.46, 1.49, 14.51], [-2.46, 7.78, 14.51], [-4.54, 4.63, 14.55], [-2.14, 0.0, 15.2], [-0.05, 3.15, 15.24], [-0.05, 6.12, 15.24], [-1.76, 2.81, 15.41], [-1.76, 6.46, 15.41], [-0.0, 0.0, 16.84], [-2.49, 5.81, 16.84], [-2.49, 3.46, 16.84], [-4.16, 6.34, 16.84], [-4.16, 2.93, 16.84], [-1.76, 6.46, 18.27], [-1.76, 2.81, 18.27], [-0.05, 6.12, 18.44], [-0.05, 3.15, 18.44], [-2.14, 0.0, 18.48], [-4.54, 4.63, 19.14], [-2.46, 7.78, 19.17], [-2.46, 1.49, 19.17], [-4.16, 7.44, 19.34], [-4.16, 1.83, 19.34], [-2.4, 4.63, 20.77], [-0.09, 1.18, 20.77], [-0.09, 8.09, 20.77], [-1.75, 1.7, 20.77], [-1.75, 7.57, 20.77], [-4.16, 1.83, 22.19], [-4.16, 7.44, 22.19], [-2.46, 1.5, 22.36], [-2.45, 7.76, 22.37], [-4.45, 4.63, 22.54], [-2.2, 9.27, 23.08], [-0.05, 3.15, 23.1], [-0.05, 6.12, 23.1], [-1.75, 2.79, 23.3], [-1.75, 6.47, 23.3], [-0.19, 9.27, 24.62], [-2.47, 6.04, 24.86], [-2.46, 3.2, 24.87], [-4.12, 6.6, 24.71], [-4.12, 2.67, 24.71], [-1.55, 7.16, 26.0], [-1.54, 2.09, 25.99], [-0.15, 6.17, 26.15], [-0.15, 3.08, 26.13], [-4.81, 4.65, 26.46], [-9.26, 4.64, 6.78], [-5.03, 3.32, 7.57], [-5.03, 5.95, 7.58], [-6.46, 2.55, 7.6], [-6.46, 6.73, 7.6], [-4.87, 9.26, 9.24], [-7.24, 5.91, 8.88], [-7.24, 3.36, 8.88], [-8.91, 6.42, 8.97], [-8.91, 2.85, 8.96], [-6.56, 6.45, 10.42], [-6.56, 2.81, 10.42], [-4.85, 6.13, 10.57], [-4.85, 3.14, 10.57], [-7.0, 9.27, 10.6], [-9.31, 4.63, 11.22], [-7.26, 7.76, 11.32], [-7.26, 1.51, 11.32], [-8.97, 7.45, 11.48], [-8.97, 1.81, 11.47], [-7.21, 4.63, 12.91], [-4.9, 1.18, 12.91], [-4.9, 8.09, 12.91], [-6.56, 1.7, 12.91], [-6.56, 7.57, 12.91], [-8.97, 1.83, 14.34], [-8.97, 7.44, 14.34], [-7.26, 1.49, 14.51], [-7.26, 7.78, 14.51], [-9.35, 4.63, 14.55], [-6.94, 0.0, 15.2], [-4.86, 3.15, 15.24], [-4.86, 6.12, 15.24], [-6.56, 2.81, 15.41], [-6.56, 6.46, 15.41], [-4.81, 0.0, 16.84], [-7.3, 5.81, 16.84], [-7.3, 3.46, 16.84], [-8.96, 6.34, 16.84], [-8.96, 2.93, 16.84], [-6.56, 6.46, 18.27], [-6.56, 2.81, 18.27], [-4.86, 6.12, 18.44], [-4.86, 3.15, 18.44], [-6.94, 0.0, 18.48], [-9.35, 4.63, 19.14], [-7.26, 7.78, 19.17], [-7.26, 1.49, 19.17], [-8.97, 7.44, 19.34], [-8.97, 1.83, 19.34], [-7.21, 4.63, 20.77], [-4.9, 1.18, 20.77], [-4.9, 8.09, 20.77], [-6.56, 1.7, 20.77], [-6.56, 7.57, 20.77], [-8.97, 1.83, 22.2], [-8.97, 7.44, 22.21], [-7.26, 1.5, 22.37], [-7.27, 7.77, 22.37], [-9.35, 4.63, 22.43], [-6.97, 9.27, 23.08], [-4.82, 3.12, 23.13], [-4.82, 6.14, 23.14], [-6.54, 2.83, 23.25], [-6.54, 6.44, 23.25], [-4.81, 0.0, 24.43], [-7.26, 5.91, 24.76], [-7.26, 3.36, 24.76], [-8.91, 6.38, 24.68], [-8.91, 2.89, 24.67], [-6.64, 6.87, 26.04], [-6.63, 2.41, 26.04], [-4.99, 6.37, 26.22], [-5.0, 2.93, 26.21], [-0.78, 4.63, 26.32], [-2.86, 6.13, 39.03], [-4.46, 4.59, 39.3], [-4.46, 4.59, 37.11], [-2.86, 6.13, 36.94], [-2.86, 6.13, 34.78], [-4.46, 4.59, 34.78], [-4.32, 4.43, 32.62], [-2.71, 6.01, 32.68], [-2.72, 6.31, 30.51], [-4.35, 4.74, 30.51], [-4.28, 4.56, 28.37], [-2.69, 6.1, 28.41], [-2.86, 9.22, 39.03], [-4.46, 7.68, 39.3], [-4.46, 7.68, 37.11], [-2.86, 9.22, 36.94], [-2.86, 9.22, 34.78], [-4.46, 7.68, 34.78], [-4.15, 7.73, 32.65], [-2.75, 0.15, 32.55], [-2.67, 9.17, 30.31], [-4.43, 7.69, 30.47], [-4.28, 7.73, 28.34], [-2.81, 0.01, 27.98], [-2.86, 3.04, 39.03], [-4.46, 1.5, 39.3], [-4.46, 1.5, 37.11], [-2.86, 3.05, 36.94], [-2.86, 3.04, 34.78], [-4.46, 1.5, 34.78], [-4.36, 1.67, 32.61], [-2.57, 3.05, 32.67], [-2.87, 3.08, 30.52], [-4.31, 1.42, 30.45], [-4.29, 1.53, 28.32], [-2.68, 3.12, 28.39], [-9.27, 6.13, 39.03], [-1.25, 4.59, 39.3], [-1.26, 4.59, 37.11], [-9.27, 6.13, 36.94], [-9.27, 6.13, 34.78], [-1.26, 4.59, 34.78], [-0.94, 4.58, 32.68], [-9.23, 6.29, 32.47], [-9.09, 6.06, 30.23], [-1.19, 4.6, 30.57], [-1.08, 4.6, 28.35], [-9.05, 6.3, 27.79], [-9.27, 9.22, 39.03], [-1.25, 7.68, 39.3], [-1.26, 7.68, 37.11], [-9.27, 9.22, 36.94], [-9.27, 9.22, 34.78], [-1.26, 7.68, 34.78], [-1.26, 7.77, 32.53], [-9.14, 9.14, 32.43], [-9.16, 0.04, 30.02], [-1.0, 7.68, 30.26], [-1.29, 7.83, 28.08], [-9.12, 9.25, 27.78], [-9.27, 3.04, 39.03], [-1.25, 1.5, 39.3], [-1.26, 1.5, 37.11], [-9.27, 3.05, 36.94], [-9.27, 3.04, 34.78], [-1.26, 1.5, 34.78], [-0.98, 1.48, 32.68], [-9.04, 3.04, 32.45], [-9.16, 3.05, 30.16], [-1.18, 1.54, 30.38], [-1.23, 1.46, 28.12], [-9.05, 2.95, 27.77], [-6.06, 6.13, 39.03], [-7.66, 4.59, 39.3], [-7.67, 4.59, 37.11], [-6.06, 6.13, 36.94], [-6.07, 6.13, 34.78], [-7.67, 4.59, 34.78], [-7.61, 4.79, 32.61], [-5.79, 6.16, 32.7], [-6.13, 6.19, 30.57], [-7.49, 4.48, 30.44], [-7.56, 4.65, 28.37], [-5.95, 6.14, 28.52], [-6.06, 9.22, 39.03], [-7.66, 7.68, 39.3], [-7.67, 7.68, 37.11], [-6.06, 9.22, 36.94], [-6.07, 9.22, 34.78], [-7.67, 7.68, 34.78], [-7.51, 7.66, 32.58], [-5.88, 9.24, 32.54], [-6.0, 9.24, 30.2], [-7.63, 7.75, 30.24], [-7.35, 7.77, 28.03], [-5.79, 9.27, 27.93], [-6.06, 3.04, 39.03], [-7.66, 1.5, 39.3], [-7.67, 1.5, 37.11], [-6.06, 3.05, 36.94], [-6.07, 3.04, 34.78], [-7.67, 1.5, 34.78], [-7.62, 1.41, 32.65], [-6.13, 3.09, 32.7], [-5.8, 3.04, 30.57], [-7.52, 1.54, 30.3], [-7.37, 1.5, 28.05], [-5.94, 3.1, 28.52]], "relaxed_positions_A": [[-4.46, 4.64, 6.78], [-0.22, 3.32, 7.57], [-0.22, 5.95, 7.58], [-1.66, 2.55, 7.6], [-1.66, 6.73, 7.6], [-0.06, 9.26, 9.24], [-2.43, 5.91, 8.88], [-2.43, 3.36, 8.88], [-4.11, 6.42, 8.97], [-4.11, 2.85, 8.96], [-1.75, 6.45, 10.42], [-1.75, 2.81, 10.42], [-0.04, 6.13, 10.57], [-0.04, 3.14, 10.57], [-2.19, 9.27, 10.6], [-4.5, 4.63, 11.22], [-2.46, 7.76, 11.32], [-2.46, 1.51, 11.32], [-4.17, 7.45, 11.48], [-4.17, 1.81, 11.47], [-2.4, 4.63, 12.91], [-0.09, 1.18, 12.91], [-0.09, 8.09, 12.91], [-1.75, 1.7, 12.91], [-1.75, 7.57, 12.91], [-4.16, 1.83, 14.34], [-4.16, 7.44, 14.34], [-2.46, 1.49, 14.51], [-2.46, 7.78, 14.51], [-4.54, 4.63, 14.55], [-2.14, 0.0, 15.2], [-0.05, 3.15, 15.24], [-0.05, 6.12, 15.24], [-1.76, 2.81, 15.41], [-1.76, 6.46, 15.41], [-0.0, 0.0, 16.84], [-2.49, 5.81, 16.84], [-2.49, 3.46, 16.84], [-4.16, 6.34, 16.84], [-4.16, 2.93, 16.84], [-1.76, 6.46, 18.27], [-1.76, 2.81, 18.27], [-0.05, 6.12, 18.44], [-0.05, 3.15, 18.44], [-2.14, 0.0, 18.48], [-4.54, 4.63, 19.14], [-2.46, 7.78, 19.17], [-2.46, 1.49, 19.17], [-4.16, 7.44, 19.34], [-4.16, 1.83, 19.34], [-2.4, 4.63, 20.77], [-0.09, 1.18, 20.77], [-0.09, 8.09, 20.77], [-1.75, 1.7, 20.77], [-1.75, 7.57, 20.77], [-4.16, 1.83, 22.18], [-4.16, 7.44, 22.18], [-2.45, 1.51, 22.37], [-2.46, 7.76, 22.38], [-4.47, 4.63, 22.49], [-2.2, 9.27, 23.09], [-0.05, 3.15, 23.11], [-0.05, 6.12, 23.12], [-1.75, 2.81, 23.29], [-1.75, 6.46, 23.29], [-0.17, 9.27, 24.62], [-2.46, 6.01, 24.86], [-2.47, 3.25, 24.86], [-4.13, 6.56, 24.69], [-4.13, 2.71, 24.69], [-1.57, 7.13, 26.01], [-1.56, 2.14, 25.99], [-0.14, 6.19, 26.19], [-0.14, 3.08, 26.18], [-4.84, 4.65, 26.48], [-9.26, 4.64, 6.78], [-5.03, 3.32, 7.57], [-5.03, 5.95, 7.58], [-6.46, 2.55, 7.6], [-6.46, 6.73, 7.6], [-4.87, 9.26, 9.24], [-7.24, 5.91, 8.88], [-7.24, 3.36, 8.88], [-8.91, 6.42, 8.97], [-8.91, 2.85, 8.96], [-6.56, 6.45, 10.42], [-6.56, 2.81, 10.42], [-4.85, 6.13, 10.57], [-4.85, 3.14, 10.57], [-7.0, 9.27, 10.6], [-9.31, 4.63, 11.22], [-7.26, 7.76, 11.32], [-7.26, 1.51, 11.32], [-8.97, 7.45, 11.48], [-8.97, 1.81, 11.47], [-7.21, 4.63, 12.91], [-4.9, 1.18, 12.91], [-4.9, 8.09, 12.91], [-6.56, 1.7, 12.91], [-6.56, 7.57, 12.91], [-8.97, 1.83, 14.34], [-8.97, 7.44, 14.34], [-7.26, 1.49, 14.51], [-7.26, 7.78, 14.51], [-9.35, 4.63, 14.55], [-6.94, 0.0, 15.2], [-4.86, 3.15, 15.24], [-4.86, 6.12, 15.24], [-6.56, 2.81, 15.41], [-6.56, 6.46, 15.41], [-4.81, 0.0, 16.84], [-7.3, 5.81, 16.84], [-7.3, 3.46, 16.84], [-8.96, 6.34, 16.84], [-8.96, 2.93, 16.84], [-6.56, 6.46, 18.27], [-6.56, 2.81, 18.27], [-4.86, 6.12, 18.44], [-4.86, 3.15, 18.44], [-6.94, 0.0, 18.48], [-9.35, 4.63, 19.14], [-7.26, 7.78, 19.17], [-7.26, 1.49, 19.17], [-8.97, 7.44, 19.34], [-8.97, 1.83, 19.34], [-7.21, 4.63, 20.77], [-4.9, 1.18, 20.77], [-4.9, 8.09, 20.77], [-6.56, 1.7, 20.77], [-6.56, 7.57, 20.77], [-8.97, 1.82, 22.2], [-8.97, 7.45, 22.21], [-7.26, 1.5, 22.38], [-7.26, 7.77, 22.38], [-9.33, 4.64, 22.43], [-6.95, 9.27, 23.09], [-4.83, 3.14, 23.12], [-4.83, 6.13, 23.13], [-6.55, 2.84, 23.25], [-6.54, 6.44, 23.25], [-4.76, 0.0, 24.46], [-7.27, 5.89, 24.76], [-7.27, 3.38, 24.76], [-8.92, 6.39, 24.7], [-8.92, 2.88, 24.69], [-6.66, 6.84, 26.06], [-6.66, 2.44, 26.07], [-4.99, 6.38, 26.21], [-5.01, 2.92, 26.21], [-0.71, 4.64, 26.37], [-2.72, 6.14, 39.03], [-4.32, 4.6, 39.3], [-4.32, 4.6, 37.1], [-2.72, 6.15, 36.93], [-2.73, 6.14, 34.77], [-4.33, 4.6, 34.77], [-4.35, 4.38, 32.6], [-2.74, 5.96, 32.69], [-2.69, 6.31, 30.57], [-4.33, 4.7, 30.5], [-4.3, 4.61, 28.36], [-2.73, 6.15, 28.45], [-2.72, 9.23, 39.03], [-4.32, 7.69, 39.3], [-4.32, 7.69, 37.1], [-2.72, 9.24, 36.93], [-2.73, 9.23, 34.77], [-4.33, 7.69, 34.77], [-4.06, 7.73, 32.66], [-2.67, 0.16, 32.53], [-2.68, 9.24, 30.28], [-4.4, 7.71, 30.51], [-4.28, 7.74, 28.33], [-2.88, 0.01, 27.93], [-2.72, 3.06, 39.03], [-4.32, 1.51, 39.3], [-4.32, 1.51, 37.1], [-2.72, 3.06, 36.93], [-2.73, 3.05, 34.77], [-4.33, 1.51, 34.77], [-4.41, 1.65, 32.65], [-2.6, 3.01, 32.69], [-2.78, 3.1, 30.55], [-4.29, 1.47, 30.48], [-4.3, 1.53, 28.31], [-2.73, 3.05, 28.4], [-9.13, 6.14, 39.03], [-1.12, 4.6, 39.3], [-1.12, 4.6, 37.1], [-9.13, 6.15, 36.93], [-9.14, 6.14, 34.77], [-1.12, 4.6, 34.77], [-0.96, 4.56, 32.59], [-9.24, 6.25, 32.44], [-9.02, 6.1, 30.18], [-1.17, 4.68, 30.48], [-1.32, 4.53, 28.35], [-9.02, 6.36, 27.82], [-9.13, 9.23, 39.03], [-1.12, 7.69, 39.3], [-1.12, 7.69, 37.1], [-9.13, 9.24, 36.93], [-9.14, 9.23, 34.77], [-1.12, 7.69, 34.77], [-1.29, 7.69, 32.57], [-9.16, 9.1, 32.44], [-9.15, 0.01, 30.12], [-1.02, 7.71, 30.28], [-1.28, 7.88, 28.11], [-9.09, 9.25, 27.76], [-9.13, 3.06, 39.03], [-1.12, 1.51, 39.3], [-1.12, 1.51, 37.1], [-9.13, 3.06, 36.93], [-9.14, 3.05, 34.77], [-1.12, 1.51, 34.77], [-0.92, 1.52, 32.65], [-9.03, 3.16, 32.44], [-9.13, 3.21, 30.13], [-1.11, 1.56, 30.31], [-1.24, 1.35, 28.1], [-9.05, 2.92, 27.82], [-5.93, 6.14, 39.03], [-7.53, 4.6, 39.3], [-7.53, 4.6, 37.1], [-5.93, 6.15, 36.93], [-5.93, 6.14, 34.77], [-7.53, 4.6, 34.77], [-7.56, 4.85, 32.67], [-5.73, 6.17, 32.72], [-6.07, 6.18, 30.61], [-7.47, 4.54, 30.49], [-7.53, 4.71, 28.36], [-5.92, 6.16, 28.57], [-5.93, 9.23, 39.03], [-7.53, 7.69, 39.3], [-7.53, 7.69, 37.1], [-5.93, 9.24, 36.93], [-5.93, 9.23, 34.77], [-7.53, 7.69, 34.77], [-7.52, 7.58, 32.61], [-5.95, 9.25, 32.6], [-5.94, 9.26, 30.22], [-7.57, 7.75, 30.24], [-7.38, 7.84, 28.05], [-5.76, 9.27, 27.93], [-5.93, 3.06, 39.03], [-7.53, 1.51, 39.3], [-7.53, 1.51, 37.1], [-5.93, 3.06, 36.93], [-5.93, 3.05, 34.77], [-7.53, 1.51, 34.77], [-7.77, 1.5, 32.62], [-6.16, 3.07, 32.71], [-5.84, 3.01, 30.61], [-7.55, 1.56, 30.29], [-7.37, 1.44, 28.09], [-5.92, 3.12, 28.57]], "largest_force_eV_per_A": 0.089}, "run_times": ["structure search with the learned potential PET-MAD and D3 (258 atoms): 796 s on 16 vCPUs (AMD EPYC).", "r²SCAN+rVV10 potentials and edges of a bulk crystal in our DFT code (15 atoms): 15 s on 16 vCPUs (Intel Xeon).", "HSE06 band edges of a bulk crystal in our DFT code (15 atoms): 12 s on 16 vCPUs (AMD EPYC).", "r²SCAN+rVV10 relaxation of a slab in our DFT code, 4 runs (108 to 258 atoms): 138 to 1,708 s each on 16 vCPUs (AMD EPYC).", "r²SCAN+rVV10 single point of a slab in our DFT code (258 atoms): 271 s on 60 vCPUs (AMD EPYC).", "r²SCAN+rVV10 single point of a slab in our DFT code, 2 runs (108 to 150 atoms): 112 to 242 s each on 16 vCPUs (AMD EPYC, Intel Xeon)."]}